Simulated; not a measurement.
{"material": "I4₁/amd Sn(110) on I4₁/amd GdVO₄(110)", "family": "metals on semiconductors and insulators", "design": {"substrate": "GdVO4", "film": "Sn", "fit": 1}, "method": "One abrupt interface between two stoichiometric slabs in vacuum, at 0 K, with the film strained to the substrate. Indices are on the axes of each space group's standard setting. Each crystal was relaxed beforehand in r²SCAN+rVV10 in VASP. The learned potential PET-MAD ranked its faces and endings, and with D3 chose the arrangement, and but for magnetic metals and some other magnets set the film's thinning and inner displacements and each slab's far face, which DFT holds as they are. r²SCAN+rVV10 in our DFT code (PAW, 480 eV, dipole correction) relaxed up to 6 Å on each side of the interface, and the same atoms of each slab alone, for up to three pairs of endings. The values are those of the pair with the highest work of separation less the cost of its two cuts, which is the potential's less what the bare slabs gain in DFT. Band edges are those of the unstrained bulk crystals in HSE06, plus any spin–orbit shift from r²SCAN in VASP, lined up by the atoms' potentials in each slab's middle, and followed to the interface along any field there.", "check_against_measurements": {"summary": "The barriers were compared with published measurements on 249 pairs, whatever face was measured and with a pair's two barriers related by its measured gap, and were 0.45 eV off for electrons and 0.53 for holes (root mean square), with the largest misses on wide gaps. Their differences between two substrates under one metal beat predicting none, though for electrons only narrowly without the gaps of over 5 eV, but those between two metals on one substrate didn't: they were 0.44 eV off against 0.38, though 70% of those measured at 0.2 eV or more had the right sign. The works were compared with those of 62 pairs, mostly from liquid drops on ceramics or glass and then raised by 28% (the median by which the solid metals' calculated surface energies exceed their liquids' measured surface tensions), and were 0.76 J/m² too high on average, most of all on nitrides, SiC and diamond, and their differences were worse than predicting none (1.04 against 0.54 J/m²). The dipole is unchecked. Where two metals' barriers were calculated to differ by 0.65 eV or more, the measured difference was typically a third of that, so a ranking of metals is the calculation's, and may not hold in real contacts. The 25 electron barriers that were calculated at 0.6 eV or less, with 1.5 eV or more for holes, were 0.5 eV too low on average. About a fifth of the library was added after this comparison: most of its magnets, ordered alloys and semimetals, every crystal of over 24 atoms, and those with Pr, Nd or a noble gas. Eleven electron barriers with those metals, seven of them Cr's, were then 0.77 eV off, or 0.43 without Cr on BN, which was 2.2 eV too low. Three more were stopped unfinished.", "properties": {"electron barrier": {"bar": "missed, with an error in a change of substrate of 0.63 eV, against a bar of 0.40 and 1.31 for predicting no change", "least_change_taken_as_resolved": "0.65 eV"}, "hole barrier": {"bar": "missed, with an error in a change of substrate of 0.80 eV, against a bar of 0.40 and 1.71 for predicting no change", "least_change_taken_as_resolved": "0.8 eV"}}, "failed": {"a barrier's change between two metals on one substrate": "an error of 0.44 eV, against a bar of 0.40 and 0.38 for predicting no change", "work of separation": "an error in a change of 1.04 J/m², against a bar of 0.45 and 0.54 for predicting no change"}}, "known_limit": "Against measurements of liquid metals on crystals with a gap, this method's works of separation did worse than predicting no change. They are those of ideal, clean faces, and can be many times the measured ones, above all on diamond, SiC and nitrides. Where our DFT code holds a lanthanide's 4f shell in the core, it uses pslibrary's PAW files with an added f projector. That projector was set by agreement with VASP, so a repeat in VASP isn't wholly independent.", "warnings": ["The 4f electrons of Gd are held in the core, as for a trivalent atom, by pslibrary's PAW files with an added f projector that was set by agreement with VASP.", "Nothing tests how far the two crystals would react in time, or whether this interface could be grown. Other faces, endings or oxygen contents can give very different values."], "caution": "Some of these results are doubtful; see the notes after them.", "substrate": {"formula": "GdVO4", "space_group": "I4_1/amd", "lattice_lengths_A": [7.159, 7.159, 6.317], "face": "(110)", "cells_in_the_ending": 1, "outer_planes_before_relaxing": "O₂, GdV at 0.9 Å, O₂ at 1.9 Å, O₂ at 2.5 Å", "on_the_relaxed_bare_face": "each element's outermost atom lies at a depth of 0.0 Å for O, 0.9 Å for V and 1.1 Å for Gd", "hse06_gap_eV": 4.46, "r2scan_rvv10_gap_without_spin_orbit_coupling_eV": 3.31, "spin_orbit_coupling_included": true, "bare_ionisation_energy_eV": 8.73, "bare_electron_affinity_eV": 4.27}, "film": {"formula": "Sn", "space_group": "I4_1/amd", "lattice_lengths_A": [5.836, 5.836, 3.185], "face": "(110)", "cells_in_the_ending": 1, "outer_planes_before_relaxing": "Sn, Sn at 2.1 Å", "note": "The lattice lengths are the unstrained crystal's, and the bare levels the strained film's.", "bare_work_function_eV": 4.57}, "fit": "5 cells of Sn(110) on 2 of GdVO₄(110), with [1-13] along [001], in 64.0 Å² and 126 atoms; the film is strained by +1.8% and −4.4% in the plane and +1.5% along its normal", "values": {"electron_barrier_eV": 0.45, "hole_barrier_eV": 4.01, "work_of_separation_J_per_m2": 0.46, "shortest_distance_across_A": 2.22, "interface_dipole_eV": -0.15}, "standard_errors": {"electron_barrier_eV": 0.2, "hole_barrier_eV": 0.2, "interface_dipole_eV": 0.2}, "definitions": {"electron_barrier_eV": "The substrate's conduction edge less the Fermi level.", "hole_barrier_eV": "The Fermi level less the substrate's valence edge.", "work_of_separation_J_per_m2": "The energy to part the interface into two relaxed slabs, with the film still strained.", "shortest_distance_across_A": "The shortest distance between an atom of the substrate and one of the film.", "interface_dipole_eV": "How far joining raises the film's levels against the substrate's, from where a common vacuum level puts them.", "standard_errors": "Rough allowances for tied endings, a field in a slab, charge in r²SCAN's bands or a semimetal's gap on the k-mesh. They aren't statistical, and leave out the method's own error."}, "search": ["the learned potential PET-MAD, with D3's dispersion, relaxed 32 placings, and has a work of separation of 0.53 J/m² for this one", "GdVO₄ ends, before relaxing and in one cell of its face, in O₂, GdV at 0.9 Å, O₂ at 1.9 Å, O₂ at 2.5 Å", "Sn ends, before relaxing and in one cell of its face, in Sn, Sn at 2.1 Å", "the potential has no spin, and was given Y in place of Gd"], "other_endings": [], "bonding": "shortest distance across 2.22 Å (Sn–O, the film's atom first); contacts within 1.17 times their covalent radii and 0.7 Å of both atoms' shortest: Sn–O 4.7 per nm² at 2.22–2.38 Å, Sn–Gd 4.7 per nm² at 3.30–3.61 Å", "structure": {"cell_A": [[3.344, 5.359, 0.0], [-8.589, 5.359, 0.0], [0.0, 0.0, 46.08]], "symbols": "O O Gd V O O O O Gd V O O O O Gd V O O O O Gd V O O O O Gd V O O O O Gd V O O O O Gd V O O O O Gd V O O O O Gd V O O O O Gd V O O O O Gd V O O O O Gd V O O O O Gd V O O O O Gd V O O O O Gd V O O O O Gd V O O Sn Sn Sn Sn Sn Sn Sn Sn Sn Sn Sn Sn Sn Sn Sn Sn Sn Sn Sn Sn Sn Sn Sn Sn Sn Sn Sn Sn Sn Sn", "substrate_atoms": 96, "positions_from_the_learned_potential_A": [[-3.95, 6.59, 7.09], [-1.29, 4.13, 7.08], [-5.61, 5.36, 8.18], [-1.31, 2.68, 7.95], [-5.37, 7.67, 8.9], [0.12, 3.05, 8.91], [-7.21, 5.78, 9.65], [1.96, 4.94, 9.66], [1.67, 2.68, 10.51], [-0.0, 0.0, 10.57], [-0.2, 1.41, 11.49], [-5.05, 9.3, 11.48], [0.55, 3.94, 12.11], [-5.8, 6.78, 12.11], [-1.31, 2.68, 13.04], [-5.61, 5.36, 13.04], [-1.01, 4.93, 13.97], [-4.24, 5.79, 13.97], [-5.55, 8.47, 14.64], [0.3, 2.25, 14.64], [0.0, 0.0, 15.57], [-6.92, 8.04, 15.57], [1.46, 4.1, 16.5], [-6.71, 6.62, 16.5], [-3.72, 6.62, 17.17], [-1.52, 4.1, 17.17], [-5.61, 5.36, 18.1], [-1.31, 2.68, 18.1], [-5.3, 7.6, 19.03], [0.06, 3.11, 19.03], [-7.22, 5.79, 19.7], [1.98, 4.93, 19.7], [1.67, 2.68, 20.63], [3.34, 5.36, 20.63], [-0.19, 1.42, 21.59], [-5.06, 9.29, 21.58], [0.58, 3.93, 22.26], [-5.83, 6.78, 22.23], [-1.31, 2.68, 23.12], [-5.62, 5.36, 23.14], [-0.99, 4.92, 24.08], [-4.24, 5.82, 24.06], [-5.52, 8.4, 24.78], [0.29, 2.17, 24.78], [-5.29, 10.62, 25.52], [-6.9, 7.89, 25.7], [1.52, 3.95, 26.63], [-6.79, 6.37, 26.58], [-1.33, 1.23, 7.09], [-3.91, 9.49, 7.08], [0.36, 5.36, 8.18], [-3.93, 8.04, 7.95], [-2.75, 2.31, 8.9], [-2.5, 8.41, 8.91], [-1.24, 5.78, 9.65], [-4.01, 4.94, 9.66], [-4.29, 2.68, 10.51], [-2.62, 5.36, 10.57], [-2.82, 6.77, 11.49], [-2.42, 3.94, 11.48], [-5.41, 3.94, 12.11], [0.17, 6.78, 12.11], [-3.93, 8.04, 13.04], [0.36, 5.36, 13.04], [-6.97, 4.93, 13.97], [1.73, 5.79, 13.97], [-2.93, 3.11, 14.64], [-2.32, 7.6, 14.64], [-2.62, 5.36, 15.57], [-4.29, 2.68, 15.57], [-4.51, 4.1, 16.5], [-0.74, 6.62, 16.5], [-1.1, 1.26, 17.17], [-4.15, 9.46, 17.17], [0.36, 5.36, 18.1], [-3.93, 8.04, 18.1], [-2.68, 2.25, 19.03], [-2.57, 8.47, 19.03], [-1.26, 5.79, 19.7], [-3.99, 4.93, 19.7], [-0.95, 8.04, 20.63], [-2.62, 5.36, 20.63], [-2.81, 6.79, 21.58], [-2.42, 3.94, 21.58], [-5.4, 3.96, 22.22], [0.17, 6.78, 22.24], [-3.94, 8.04, 23.08], [0.37, 5.36, 23.15], [-7.01, 4.9, 24.06], [1.73, 5.8, 24.11], [-2.88, 3.21, 24.74], [-2.33, 7.67, 24.72], [-2.59, 5.48, 25.49], [-4.29, 2.79, 25.64], [-4.4, 4.3, 26.56], [-0.74, 6.74, 26.49], [-8.1, 5.82, 39.0], [-6.06, 5.27, 36.93], [-4.58, 9.57, 34.81], [-6.17, 7.43, 32.69], [-7.76, 5.8, 30.67], [-5.62, 5.24, 28.11], [0.11, 3.68, 39.0], [-6.44, 8.48, 36.93], [0.28, 2.07, 34.81], [1.98, 5.28, 32.6], [0.3, 3.46, 30.52], [-6.05, 9.41, 28.74], [-4.0, 4.75, 39.0], [-1.95, 4.2, 36.93], [-3.82, 3.14, 34.81], [-2.05, 6.23, 32.71], [-3.69, 4.45, 30.71], [-1.65, 4.9, 28.69], [-0.28, 6.89, 39.0], [-1.57, 0.98, 36.93], [-0.1, 5.28, 34.81], [-1.72, 3.06, 32.73], [-0.07, 6.75, 30.48], [-1.25, 1.67, 28.52], [-4.38, 7.96, 39.0], [-2.33, 7.41, 36.93], [-4.2, 6.35, 34.81], [-5.77, 4.23, 32.72], [-3.92, 7.78, 30.88], [-3.73, 7.78, 28.03]], "relaxed_positions_A": [[-3.95, 6.59, 7.09], [-1.29, 4.13, 7.08], [-5.61, 5.36, 8.18], [-1.31, 2.68, 7.95], [-5.37, 7.67, 8.9], [0.12, 3.05, 8.91], [-7.21, 5.78, 9.65], [1.96, 4.94, 9.66], [1.67, 2.68, 10.51], [-0.0, 0.0, 10.57], [-0.2, 1.41, 11.49], [-5.05, 9.3, 11.48], [0.55, 3.94, 12.11], [-5.8, 6.78, 12.11], [-1.31, 2.68, 13.04], [-5.61, 5.36, 13.04], [-1.01, 4.93, 13.97], [-4.24, 5.79, 13.97], [-5.55, 8.47, 14.64], [0.3, 2.25, 14.64], [0.0, 0.0, 15.57], [-6.92, 8.04, 15.57], [1.46, 4.1, 16.5], [-6.71, 6.62, 16.5], [-3.72, 6.62, 17.17], [-1.52, 4.1, 17.17], [-5.61, 5.36, 18.1], [-1.31, 2.68, 18.1], [-5.3, 7.6, 19.03], [0.06, 3.11, 19.03], [-7.22, 5.79, 19.7], [1.98, 4.93, 19.7], [1.67, 2.68, 20.63], [3.34, 5.36, 20.63], [-0.21, 1.41, 21.57], [-5.05, 9.3, 21.56], [0.58, 3.94, 22.25], [-5.83, 6.77, 22.24], [-1.3, 2.69, 23.18], [-5.61, 5.36, 23.17], [-0.98, 4.92, 24.1], [-4.24, 5.82, 24.09], [-5.52, 8.4, 24.81], [0.3, 2.16, 24.8], [-5.3, 10.62, 25.61], [-6.9, 7.88, 25.74], [1.49, 3.94, 26.66], [-6.81, 6.38, 26.64], [-1.33, 1.23, 7.09], [-3.91, 9.49, 7.08], [0.36, 5.36, 8.18], [-3.93, 8.04, 7.95], [-2.75, 2.31, 8.9], [-2.5, 8.41, 8.91], [-1.24, 5.78, 9.65], [-4.01, 4.94, 9.66], [-4.29, 2.68, 10.51], [-2.62, 5.36, 10.57], [-2.82, 6.77, 11.49], [-2.42, 3.94, 11.48], [-5.41, 3.94, 12.11], [0.17, 6.78, 12.11], [-3.93, 8.04, 13.04], [0.36, 5.36, 13.04], [-6.97, 4.93, 13.97], [1.73, 5.79, 13.97], [-2.93, 3.11, 14.64], [-2.32, 7.6, 14.64], [-2.62, 5.36, 15.57], [-4.29, 2.68, 15.57], [-4.51, 4.1, 16.5], [-0.74, 6.62, 16.5], [-1.1, 1.26, 17.17], [-4.15, 9.46, 17.17], [0.36, 5.36, 18.1], [-3.93, 8.04, 18.1], [-2.68, 2.25, 19.03], [-2.57, 8.47, 19.03], [-1.26, 5.79, 19.7], [-3.99, 4.93, 19.7], [-0.95, 8.04, 20.63], [-2.62, 5.36, 20.63], [-2.82, 6.78, 21.56], [-2.41, 3.95, 21.57], [-5.39, 3.96, 22.23], [0.16, 6.78, 22.25], [-3.94, 8.04, 23.14], [0.37, 5.36, 23.16], [-6.99, 4.9, 24.09], [1.73, 5.8, 24.11], [-2.88, 3.21, 24.78], [-2.31, 7.67, 24.75], [-2.56, 5.47, 25.6], [-4.28, 2.8, 25.7], [-4.4, 4.3, 26.61], [-0.71, 6.76, 26.56], [-8.09, 5.97, 39.04], [-6.04, 5.41, 36.98], [-4.57, 9.71, 34.86], [-6.18, 7.39, 32.74], [-7.79, 5.8, 30.7], [-5.63, 5.22, 28.21], [0.12, 3.82, 39.04], [-6.42, 8.63, 36.98], [0.3, 2.21, 34.86], [1.93, 5.21, 32.58], [0.24, 3.43, 30.54], [-6.08, 9.45, 28.8], [-3.98, 4.89, 39.04], [-1.94, 4.34, 36.98], [-3.81, 3.28, 34.86], [-2.06, 6.16, 32.76], [-3.68, 4.48, 30.72], [-1.62, 4.88, 28.7], [-0.26, 7.04, 39.04], [-1.56, 1.13, 36.98], [-0.08, 5.43, 34.86], [-1.73, 3.02, 32.77], [-0.06, 6.78, 30.53], [-1.33, 1.7, 28.46], [-4.36, 8.11, 39.04], [-2.32, 7.56, 36.98], [-4.19, 6.5, 34.86], [-5.8, 4.2, 32.74], [-3.93, 7.74, 30.94], [-3.75, 7.81, 28.08]], "largest_force_eV_per_A": 0.025}, "notes_on_the_results": {"warnings": ["The Fermi level has reached r²SCAN's own conduction band, whose carriers hold it back, so the barriers are less sure. The edges are read just behind the relaxed atoms.", "The joined cell has rearranged, moving an atom of Sn in Sn by 1.5 Å, and another search could end elsewhere.", "In the joined cell, through much of the slab of Sn, some distances between neighbours have changed by about 0.4 Å beyond any strain, so it may no longer have the structure that is named."]}, "run_times": ["structure search with the learned potential PET-MAD and D3 (126 atoms): 175 s on 16 vCPUs (Intel Xeon).", "r²SCAN+rVV10 potentials and edges of a bulk crystal in our DFT code (12 atoms): 6 s on 16 vCPUs (AMD EPYC).", "HSE06 band edges of a bulk crystal in our DFT code (12 atoms): 31 s on 16 vCPUs (AMD EPYC).", "r²SCAN+rVV10 relaxation of a slab in our DFT code, 2 runs (96 to 126 atoms): 363 to 1,998 s each on 16 vCPUs (AMD EPYC).", "r²SCAN+rVV10 single point of a slab in our DFT code, 2 runs (96 to 126 atoms): 426 to 1,201 s each on 16 vCPUs (AMD EPYC).", "r²SCAN+rVV10 relaxation of a slab in our DFT code (30 atoms): 86 s on 16 vCPUs (AMD EPYC).", "r²SCAN+rVV10 single point of a slab in our DFT code (30 atoms): 49 s on 16 vCPUs (AMD EPYC)."]}